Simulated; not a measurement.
{"property": "ideal shear strength", "host": "SiC", "host_structure": "zinc-blende", "load": "shear on (1 1 1) along [-1 -1 2]", "series": ["Ideal strengths of zinc-blende SiC", "The ideal strength of zinc-blende crystals in shear on (1 1 1) along [-1 -1 2]"], "definition": "The crystal's (1 1 1) planes, whose normal is z, are sheared evenly towards [-1 -1 2], which is x, with its atoms and the other five stresses relaxed. The ideal strength is the first peak of the true stress against the engineering strain, along a path that keeps the cell's periodicity and the symmetry that the load leaves. It is an upper bound for a crystal with no defects, and real ones usually fail far below it.", "method": "r²SCAN, PBEsol and RPBE each relaxed the crystal and followed its own path, in VASP 6.6.1 (a patched build), in a cell of 2 atoms with 13,824 k-points and Gaussian smearing of 0.1 eV. All values are from plane waves to 600 eV and the PAW datasets Si and C_GW_new. Stresses were corrected for the basis's Pulay stress. An optimiser of ours relaxed whatever the load's symmetry leaves free, until what was left should change the stress by about 1% or 0.02 GPa, though a point, even the peak, can be some 6% high where the crystal is about to give way. The highest point was then nudged, within that symmetry, and relaxed again more tightly. A fall of under 2% or 0.03 GPa isn't counted as a peak. The peak is the highest calculated point, so its strain can be off by half a step, and its stress can be about 2% low. HSE06 is a single point at r²SCAN's peak, on 343 k-points. Its stress is the slope of its energy along that path, with r²SCAN's change to the finer mesh added, so it only estimates its own peak. The runs had no spin, and at the highest stress a start from parallel moments found no lower state. r²SCAN's path was tested near its highest stress, and further back if it was unstable there. The test took the phonons by finite displacements (Phonopy), at the 16 wavevectors of a supercell of 32 atoms with 125 k-points, and long waves in every direction from the elastic constants under that stress. It misses instabilities at other wavevectors, and any that has healed by that strain. Wavevectors are in the conventional cell's reciprocal vectors. Gaps are those on the k-mesh. There is no spin–orbit coupling, zero-point motion or temperature.", "known_errors": "On the cases calculated so far, the main method missed its check against published measurements, most of them taken from abstracts or at second hand: a crystal's lowest limit in shear differed from the stress at an indenter's first pop-in by 38% (1.9 GPa) at the median of 22 crystals, and was the higher in 12, and the order was right in 83% of the pairs whose measurements differ by over 30%. In a sample of cases, a finer k-mesh with less smearing moved most peaks by under 1%, but several metals' by up to 7%. Where a curve pauses, the mesh can also decide whether that pause counts as the first peak, and so change the value severalfold. Single points in a second code, our DFT code, on the same structures gave most peak stresses within 2%, and all over 1 GPa within 6%. Where PBEsol's peak was estimated in the same way as HSE06's, as a test, it missed that functional's own by 1% at the median, but by over 10% in a few cases.", "peak_stress_GPa": {"r2SCAN": 54.5, "PBEsol": 48.1, "RPBE": 47.1, "HSE06": 57.8}, "agreement": "The methods span 10.7 GPa, or 21% of their mean size.", "strain_at_the_peak_percent": {"r2SCAN": 30.4, "PBEsol": 29.8, "RPBE": 29.5}, "how_the_path_ends": {"r2SCAN, PBEsol and RPBE": "The stress passes through a smooth peak."}, "earlier_instability": "In r²SCAN no tested phonon or long wave is clearly unstable at a strain of 28.0%, where the stress is 97% of its highest.", "peak_stress_over_modulus_under_this_load_r2SCAN": 0.327, "unstrained_crystal": {"space_group": "F-43m (216)", "conventional_cell_to_which_the_indices_refer": {"r2SCAN": {"a_ang": 4.355}, "PBEsol": {"a_ang": 4.359}, "RPBE": {"a_ang": 4.399}}, "modulus_under_this_load_from_the_elastic_constants_r2SCAN_GPa": 166, "the_same_from_a_parabola_through_the_path's_first_three_points_r2SCAN_GPa": 166, "structure_r2SCAN": {"cell_ang": [[0.889, -1.54, 2.514], [0.889, 1.54, 2.514], [-1.778, 0.0, 2.514]], "atoms_ang": ["Si 0.000 0.000 0.000", "C 0.000 0.000 1.886"]}}, "path_r2SCAN": {"columns": ["strain_percent", "stress_GPa", "energy_meV_per_atom", "volume_change_percent", "strain_along_z_percent", "the_Si–C_bond_that_stretches_most_ang", "gap_eV"], "rows": ["0.0 | 0.0 | 0.0 | 0.0 | 0.0 | 1.886 | 1.72", "1.4 | 2.37 | 1.1 | 0.0 | 0.0 | 1.886 | 1.63", "3.5 | 6.15 | 6.8 | 0.0 | 0.0 | 1.887 | 1.5", "7.0 | 12.9 | 28.0 | -0.1 | 0.1 | 1.891 | 1.26", "10.5 | 20.1 | 64.8 | -0.1 | 0.3 | 1.897 | 1.01", "14.0 | 27.5 | 118.2 | -0.1 | 0.6 | 1.908 | 0.74", "17.5 | 35.0 | 188.7 | -0.1 | 1.0 | 1.923 | 0.45", "21.0 | 42.2 | 276.2 | 0.0 | 1.6 | 1.944 | 0.14", "24.5 | 48.5 | 379.9 | 0.1 | 2.4 | 1.972 | 0.0", "28.0 | 52.9 | 496.3 | 0.4 | 3.2 | 2.01 | 0.0", "30.4 | 54.5 | 579.7 | 0.7 | 3.9 | 2.05 | 0.0", "31.5 | 54.3 | 620.1 | 0.8 | 4.2 | 2.067 | 0.0", "32.4 | 53.4 | 650.5 | 1.1 | 4.6 | 2.09 | 0.0", "33.2 | 51.7 | 679.0 | 1.5 | 5.0 | 2.117 | 0.0", "35.0 | 45.9 | 730.2 | 2.8 | 6.1 | 2.192 | 0.0"]}, "tests_of_stability_r2SCAN": {"columns": ["strain_percent", "lowest_phonon", "stiffness_of_the_softest_long_wave_GPa"], "rows": ["28.0 | 4.74 THz at q = (0.5, 0.5, 0) | -0.9"]}, "path_PBEsol_strain_percent_and_stress_GPa": "0.0 0.0; 1.4 2.15; 3.5 5.57; 7.0 11.7; 10.5 18.2; 14.0 25.1; 17.5 31.9; 21.0 38.2; 24.5 43.5; 28.0 47.1; 29.8 48.1; 31.5 47.4; 35.0 41.8", "path_RPBE_strain_percent_and_stress_GPa": "0.0 0.0; 1.4 2.15; 3.5 5.55; 7.0 11.6; 10.5 18.1; 14.0 24.8; 17.5 31.5; 21.0 37.8; 24.5 43.0; 28.0 46.6; 29.5 47.1; 31.5 46.2; 35.0 38.3", "at_the_highest_stress_r2SCAN": {"space_group": "Cm (8)", "stresses_xx_yy_zz_yz_xz_xy_GPa_tension_positive": [-0.02, 0.03, 0.0, 0.0, 54.5, 0.0], "bonds_in_the_cell_with_their_lengths_unstrained_and_here_ang": ["1 Si–C: 1.89 to 2.05", "2 Si–C: 1.89 to 1.92", "1 Si–C: 1.89 to 1.80"], "structure": {"cell_ang": [[1.642, -1.51, 2.614], [1.642, 1.51, 2.614], [-0.993, 0.0, 2.614]], "atoms_ang": ["Si -0.051 0.000 0.012", "C 0.623 0.000 1.948"]}}, "gaps_there_on_HSE06's_mesh_eV": {"HSE06": 0.04, "r2SCAN": 0.0}, "run_times": ["r²SCAN relaxation of the crystal, in VASP (2 atoms): 84 s on 16 vCPUs (Intel Xeon).", "r²SCAN relaxations along the path, in VASP, 2 runs (2 atoms): 1,329 to 1,476 s each on 16 vCPUs (AMD EPYC).", "r²SCAN single point at the peak, and a trial of moments, in VASP (2 atoms): 508 s on 16 vCPUs (AMD EPYC).", "HSE06 single point at the peak, in VASP (2 atoms): 215 s on 32 vCPUs (AMD EPYC).", "r²SCAN single point at the peak, in VASP (2 atoms): 12 s on 16 vCPUs (AMD EPYC).", "r²SCAN phonons and stiffness of the unstrained crystal, in VASP (32 atoms): 985 s on 32 vCPUs (AMD EPYC).", "r²SCAN phonons and stiffness of the strained crystal, in VASP (32 atoms): 2,808 s on 32 vCPUs (AMD EPYC).", "PBEsol relaxation of the crystal, in VASP (2 atoms): 13 s on 16 vCPUs (AMD EPYC).", "PBEsol relaxations along the path, in VASP (2 atoms): 1,000 s on 16 vCPUs (Intel Xeon).", "RPBE relaxation of the crystal, in VASP (2 atoms): 18 s on 16 vCPUs (AMD EPYC).", "RPBE relaxations along the path, in VASP (2 atoms): 1,083 s on 16 vCPUs (AMD EPYC)."]}